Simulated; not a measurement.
{"formula": "RaVSeS2", "space_group": "Amm2", "property": "plasma frequency and Fermi velocity", "method": {"name": "r²SCAN+rVV10", "program": "The DFT code and BoltzTraP2 26.3.1", "known_error": "In our tests on 28 metals, its plasma frequencies missed the measured ones by 13% in the median and were mostly too high, most of all in the magnets Fe and FeSn, at 1.7 and 2.6 times the measured."}, "notes": ["BoltzTraP2 interpolated the bands from 381 irreducible k-points. The sums over the Fermi surface are at 300 K, without spin–orbit coupling. The plasma frequency is Drude's, unscreened. All electrons are taken to have one mean free path λ, which isn't calculated. Correlations that make electrons heavier are left out.", "These are the figures of the magnetic order that is given, and can change much with that order.", "The remaining notes are on the crystal's structure and ground state.", "Nearly all the compounds of Ra from which the hull is built are copies of like elements' compounds, so a missing competing phase is likelier than usual.", "Without a U, r²SCAN+rVV10 can turn an insulating sulfide or selenide with moments into a metal, as r²SCAN did GaV₄S₈ in our tests, though most such metals had no gap in HSE06 either.", "r²SCAN+rVV10 can give a metal moments that are too large, or that the real one lacks, and can choose the wrong order."], "values": {"plasma_frequency_eV": 1.48, "rms_fermi_velocity_1e5_m_per_s": 2.11, "resistivity_times_mean_free_path_1e-16_ohm_m2": 52.1, "lowest_plasma_frequency_eV": 0.64, "highest_plasma_frequency_eV": 2.18, "resistivity_times_mean_free_path_along_best_axis_1e-16_ohm_m2": 24.6, "resistivity_times_mean_free_path_along_worst_axis_1e-16_ohm_m2": 208, "spin_polarisation_of_current_percent": 95}, "structure": {"cell": {"a": 5.857, "b": 6.848, "c": 11.93}, "sites": [["Ra", "2a", 0, 0, 0], ["Ra", "2b", 0.5, 0, 0.3323], ["V", "4c", 0.2554, 0, 0.6591], ["Se", "4d", 0, 0.2477, 0.2517], ["S", "2a", 0, 0, 0.5086], ["S", "2b", 0.5, 0, 0.8196], ["S", "4e", 0.5, 0.2403, 0.5817]], "relaxed_in": "r²SCAN+rVV10", "starting_structure": "a guess, made by putting other elements into another crystal's structure, with its cell estimated from like compounds, by learned potentials and a fit to DFT's volumes"}, "ground_state": {"method": "r²SCAN+rVV10", "program": "dft", "energy_above_hull_meV_per_atom": 25, "magnetic_order": "ferromagnetic"}, "notes_on_the_results": {"notes": ["The plasma frequency is 2.18 eV along a, 1.19 along b and 0.64 along c, with a root mean square of 1.48.", "The resistivity times λ is 24.6 × 10⁻¹⁶ Ω m² along a, 82.7 along b and 208 along c, with a harmonic mean of 52.1.", "The mean plasma frequency is 1.46 eV for the majority spin and 0.24 eV for the minority spin, which add in squares. In these sums the two spins have 0.44 and 0.01 states per eV and atom, with root-mean-square velocities of 2.11 and 2.02 × 10⁵ m/s. With one relaxation time, the current's spin polarisation is 95%, in favour of the majority spin."]}, "run_times": {"this_property": ["r²SCAN+rVV10 single point with band energies, 5 runs (10 atoms, 512 k-points, spin-polarised): from 73 s (bands at 320 k-points) to 4.5 min (bands at 381 k-points) on 16 vCPUs, summing to 15 min.", "BoltzTraP2, band interpolation and Boltzmann transport, 3 runs (10 atoms, 12 bands): from 3 s (60 irreducible k-points) to 4 s (381 irreducible k-points) on 4 vCPUs (AMD EPYC), summing to 10 s.", "Together these used 3.9 vCPU-hours."]}}